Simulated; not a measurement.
{"formula": "TlCmTe2", "space_group": "R-3m", "property": "magnetic ground state among collinear orders", "method": {"name": "r²SCAN+rVV10", "program": "dft", "known_error": "On compounds of Ce, Yb and the actinides in our tests, it told rightly whether a magnet has a net moment or is an antiferromagnet in 29 of 41, and gave moments to 30 of 43 that have no magnetic order."}, "notes": ["The moments are spins alone, and a site's is that within a sphere whose radius is about 0.4 of its atom's shortest bond.", "The values with spin–orbit coupling rest on a further run, with no atom moved and the spins started along c. All the others leave it out.", "Nearly all the compounds of Cm from which the hull is built are copies of like elements' compounds, so a missing competing phase is likelier than usual.", "Without spin–orbit coupling, a narrow gap in r²SCAN+rVV10 of a compound of Sb, Te, Hg or Tl can be too wide as well as too narrow.", "With spin–orbit coupling a gap in r²SCAN+rVV10 is usually too narrow, so it needn't be nearer the real one than the gap without.", "The nearest spins form triangles, whose three spins can't all be opposed. So a non-collinear order, which this search leaves out, may be lower."], "caution": "Some of these results are doubtful; see the notes after them.", "structure": {"cell": {"a": 4.483, "c": 24.256}, "sites": [["Tl", "3a", 0, 0, 0], ["Cm", "3b", 0, 0, 0.5], ["Te", "6c", 0, 0, 0.2397]], "relaxed_in": "r²SCAN+rVV10", "starting_structure": "a guess, made by putting other elements into another crystal's structure, with its cell estimated from like compounds, by learned potentials and a fit to DFT's volumes"}, "values": {"magnetic_order": "antiferromagnetic", "kind_of_order_is_decided_in_this_method": true, "net_moment_μB_per_formula_unit": 0.0, "site_moments_μB": {"Cm": [6.85, -6.85]}, "with_spin_orbit": {"sizes_of_spin_moments_μB": {"Cm": 6.68}}, "without_it_on_the_same_k_points": {"sizes_of_spin_moments_μB": {"Cm": 6.84}}, "list_of_orders": [{"order": "the ground state's order (spins opposed in 2/3 of the Cm–Cm pairs at 4.48 Å and 1/3 at 8.49 Å)", "energy_meV_per_magnetic_atom": -6.1}, {"order": "spins opposed in 2/3 of the Cm–Cm pairs at 4.48 Å and 2/3 at 8.49 Å", "energy_meV_per_magnetic_atom": -5.8}, {"order": "spins opposed in none of the Cm–Cm pairs at 4.48 Å and all at 8.49 Å", "energy_meV_per_magnetic_atom": -1.4}, {"order": "parallel spins", "energy_meV_per_magnetic_atom": 0}]}, "ground_state": {"method": "r²SCAN+rVV10", "program": "dft", "energy_above_hull_meV_per_atom": 0}, "notes_on_the_results": {"notes": ["By their coarse meshes of k-points, the list's energies can be several meV off.", "Spins are opposed in 2/3 of the Cm–Cm pairs at 4.48 Å. The spins form alternating (101) layers, 3.8 Å apart.", "This is the lowest state found from four collinear starts. The list's distances and energies, per Cm, are from rougher runs with fewer k-points, on the structure relaxed from parallel spins. With the two compared states relaxed and with the full k-points, this state lies 6.2 meV per Cm below parallel spins."]}}